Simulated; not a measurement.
{"material": "Pnma GeS(100) on C2/c Ta₂O₅(100)", "family": "junctions of semiconductors and insulators", "design": {"substrate": "Ta2O5", "film": "GeS", "fit": 1}, "method": "One abrupt interface between two stoichiometric slabs in vacuum, at 0 K, with the film strained to the substrate. Indices are on the axes of each space group's standard setting. Each crystal was relaxed beforehand in r²SCAN+rVV10 in VASP. The learned potential PET-MAD ranked its faces and endings, and with D3 chose the arrangement, and but for magnetic metals and some other magnets set the film's thinning and inner displacements and each slab's far face, which DFT holds as they are. r²SCAN+rVV10 in our DFT code (PAW, 480 eV, dipole correction) relaxed up to 6 Å on each side of the interface, and the same atoms of each slab alone, for up to three pairs of endings. The values are those of the pair with the highest work of separation less the cost of its two cuts, which is the potential's less what the bare slabs gain in DFT. Band edges are those of the unstrained bulk crystals in HSE06, plus any spin–orbit shift from r²SCAN in VASP, lined up by the atoms' potentials in each slab's middle, and followed to the interface along any field there.", "check_against_measurements": {"summary": "The valence offsets were compared with published measurements on 103 pairs, whatever face was measured, and the conduction offsets on 40, many of them derived from measured gaps. They were 0.91 and 0.93 eV off (root mean square). Half of the valence offsets were within 0.38 eV, but 19 missed by over 1 eV, and the worst by 3.9 eV. Sorted afterwards, those with a face that is said to be made neutral by a partly filled plane, or with a warning of a field, did no better than predicting no change, and those with a gap of over 6 eV were about 1.2 eV off. The work and the dipole are unchecked. About a fifth of the library was added after this comparison: most of its magnets, ordered alloys and semimetals, every crystal of over 24 atoms, and those with Pr, Nd or a noble gas.", "properties": {"valence offset": {"bar": "missed, with a mean error in a change of 0.92 eV, against a bar of 0.35 and 1.76 for predicting no change", "least_change_taken_as_resolved": "0.95 eV"}, "conduction offset": {"bar": "missed, with a mean error in a change of 0.70 eV, against a bar of 0.35 and 1.42 for predicting no change", "least_change_taken_as_resolved": "0.95 eV"}}}, "known_limit": "Our DFT code often warns that a k-mesh, which is shifted off Γ, lacks the crystal's symmetry. For 107 bulk crystals with that warning, the HSE06 gaps were within 0.1 eV of VASP's. Its effect on the slabs is untested.", "warnings": ["This is the B form of Ta₂O₅, which is made under pressure, and not the form of usual films.", "Nothing tests how far the two crystals would react in time, or whether this interface could be grown. Other faces, endings or oxygen contents can give very different values."], "substrate": {"formula": "Ta2O5", "space_group": "C2/c", "lattice_lengths_A": [12.798, 4.838, 5.511], "face": "(100)", "cells_in_the_ending": 1, "outer_planes_before_relaxing": "O₂, Ta₂ at 0.8 Å, O₂ at 1.2 Å, O₂ at 2.5 Å", "on_the_relaxed_bare_face": "each element's outermost atom lies at a depth of 0.0 Å for O and 0.9 Å for Ta", "hse06_gap_eV": 4.69, "r2scan_rvv10_gap_without_spin_orbit_coupling_eV": 3.68, "spin_orbit_coupling_included": true, "bare_ionisation_energy_eV": 8.86, "bare_electron_affinity_eV": 4.18}, "film": {"formula": "GeS", "space_group": "Pnma", "lattice_lengths_A": [10.519, 3.602, 4.409], "face": "(100)", "cells_in_the_ending": 1, "outer_planes_before_relaxing": "GeS, GeS at 2.5 Å", "on_the_relaxed_bare_face": "each element's outermost atom lies at a depth of 0.0 Å for Ge and 0.3 Å for S", "note": "The lattice lengths are the unstrained crystal's, and the bare levels the strained film's.", "hse06_gap_eV": 1.69, "r2scan_rvv10_gap_without_spin_orbit_coupling_eV": 1.3, "spin_orbit_coupling_included": true, "bare_ionisation_energy_eV": 5.14, "bare_electron_affinity_eV": 3.45}, "fit": "5 cells of GeS(100) on 3 of Ta₂O₅(100), with [011] along [001], in 80.0 Å² and 226 atoms; the film is strained by +4.0% and −3.2% in the plane and −0.2% along its normal", "values": {"valence_offset_eV": 3.57, "conduction_offset_eV": 0.58, "work_of_separation_J_per_m2": 0.41, "shortest_distance_across_A": 2.31, "interface_dipole_eV": -0.15, "alignment": "staggered (type II), with the lower conduction edge in Ta₂O₅ and the higher valence edge in GeS"}, "standard_errors": {}, "definitions": {"valence_offset_eV": "The film's valence edge less the substrate's.", "conduction_offset_eV": "The film's conduction edge less the substrate's.", "work_of_separation_J_per_m2": "The energy to part the interface into two relaxed slabs, with the film still strained.", "shortest_distance_across_A": "The shortest distance between an atom of the substrate and one of the film.", "interface_dipole_eV": "How far joining raises the film's levels against the substrate's, from where a common vacuum level puts them."}, "search": ["the learned potential PET-MAD, with D3's dispersion, relaxed 32 placings, and has a work of separation of 0.45 J/m² for this one", "Ta₂O₅ ends, before relaxing and in one cell of its face, in O₂, Ta₂ at 0.8 Å, O₂ at 1.2 Å, O₂ at 2.5 Å", "GeS ends, before relaxing and in one cell of its face, in GeS, GeS at 2.5 Å"], "other_endings": [], "bonding": "shortest distance across 2.31 Å (Ge–O, the film's atom first); contacts within 1.17 times their covalent radii and 0.7 Å of both atoms' shortest: S–Ta 1.3 per nm² at 2.99 Å", "structure": {"cell_A": [[0.0, 5.511, 0.0], [-14.513, 0.0, 0.0], [0.0, 0.0, 57.6]], "symbols": "O O Ta Ta O O O O O O Ta Ta O O O O Ta Ta O O O O O O Ta Ta O O O O Ta Ta O O O O O O Ta Ta O O O O Ta Ta O O O O O O Ta Ta O O O O Ta Ta O O O O O O Ta Ta O O O O Ta Ta O O O O O O Ta Ta O O O O Ta Ta O O O O O O Ta Ta O O O O Ta Ta O O O O O O Ta Ta O O O O Ta Ta O O O O O O Ta Ta O O Ge S S Ge Ge S S Ge Ge S S Ge Ge S S Ge Ge S S Ge Ge S S Ge Ge S S Ge Ge S S Ge Ge S S Ge Ge S S Ge Ge S S Ge Ge S S Ge Ge S S Ge Ge S S Ge Ge S S Ge Ge S S Ge Ge S S Ge Ge S S Ge Ge S S Ge Ge S S Ge Ge S S Ge Ge S S Ge Ge S S Ge Ge S S Ge Ge S S Ge", "substrate_atoms": 126, "positions_from_the_learned_potential_A": [[-9.54, 5.14, 6.88], [-4.99, 2.39, 6.88], [-8.6, 3.65, 7.69], [-5.92, 0.89, 7.69], [-7.41, 2.12, 7.69], [-7.12, 4.88, 7.69], [-5.33, 0.99, 9.48], [-9.18, 3.74, 9.48], [-6.98, 2.86, 10.82], [-7.54, 0.11, 10.82], [-6.03, 1.34, 11.21], [-8.48, 4.09, 11.22], [-5.19, 5.05, 12.03], [-9.33, 2.29, 12.03], [-6.91, 1.22, 13.13], [-7.6, 3.98, 13.13], [-6.07, 4.94, 13.95], [-8.44, 2.19, 13.95], [-5.11, 3.41, 14.34], [-9.4, 0.66, 14.34], [-7.72, 2.55, 15.68], [-6.8, 5.3, 15.68], [-9.4, 4.44, 17.03], [-5.11, 1.68, 17.03], [-8.44, 2.91, 17.41], [-6.07, 0.15, 17.41], [-7.6, 1.12, 18.23], [-6.91, 3.88, 18.23], [-9.33, 2.8, 19.36], [-5.19, 0.04, 19.35], [-8.47, 0.99, 20.14], [-6.03, 3.75, 20.16], [-7.54, 4.98, 20.54], [-6.97, 2.22, 20.54], [-5.44, 4.12, 21.98], [-9.07, 1.36, 21.95], [-7.1, 0.2, 23.88], [-7.32, 2.94, 23.85], [-5.88, 4.27, 23.8], [-8.58, 1.48, 23.75], [-4.87, 2.7, 24.63], [-9.58, 5.43, 24.47], [-4.7, 5.14, 6.88], [-0.15, 2.39, 6.88], [-3.76, 3.65, 7.69], [-1.08, 0.89, 7.69], [-2.57, 2.12, 7.69], [-2.28, 4.88, 7.69], [-0.5, 0.99, 9.48], [-4.35, 3.74, 9.48], [-2.14, 2.86, 10.82], [-2.7, 0.11, 10.82], [-1.19, 1.34, 11.21], [-3.64, 4.09, 11.22], [-0.35, 5.05, 12.03], [-4.49, 2.29, 12.03], [-2.07, 1.22, 13.13], [-2.77, 3.98, 13.13], [-1.23, 4.94, 13.95], [-3.61, 2.19, 13.95], [-0.27, 3.41, 14.34], [-4.56, 0.66, 14.34], [-2.88, 2.55, 15.68], [-1.96, 5.3, 15.68], [-4.56, 4.44, 17.03], [-0.27, 1.68, 17.03], [-3.61, 2.91, 17.41], [-1.23, 0.15, 17.41], [-2.77, 1.12, 18.23], [-2.07, 3.88, 18.23], [-4.49, 2.81, 19.35], [-0.36, 0.05, 19.34], [-3.63, 0.98, 20.09], [-1.21, 3.73, 20.1], [-2.71, 4.97, 20.55], [-2.13, 2.21, 20.56], [-0.44, 4.15, 21.82], [-4.42, 1.39, 21.81], [-2.15, 0.45, 23.4], [-2.72, 3.23, 23.39], [-1.11, 4.26, 23.55], [-3.66, 1.53, 23.5], [-0.33, 2.68, 24.31], [-4.53, 0.03, 24.38], [-14.38, 5.14, 6.88], [-9.82, 2.39, 6.88], [-13.44, 3.65, 7.69], [-10.76, 0.89, 7.69], [-12.24, 2.12, 7.69], [-11.96, 4.88, 7.69], [-10.17, 0.99, 9.48], [-14.02, 3.74, 9.48], [-11.81, 2.86, 10.82], [-12.37, 0.11, 10.82], [-10.87, 1.34, 11.21], [-13.32, 4.09, 11.22], [-10.02, 5.05, 12.03], [-14.17, 2.29, 12.03], [-11.75, 1.22, 13.13], [-12.44, 3.98, 13.13], [-10.91, 4.94, 13.95], [-13.28, 2.19, 13.95], [-9.95, 3.41, 14.34], [-14.24, 0.66, 14.34], [-12.55, 2.55, 15.68], [-11.63, 5.3, 15.68], [-14.24, 4.44, 17.03], [-9.95, 1.68, 17.03], [-13.28, 2.91, 17.41], [-10.91, 0.15, 17.41], [-12.44, 1.12, 18.23], [-11.75, 3.88, 18.23], [-14.17, 2.8, 19.33], [-10.03, 0.05, 19.37], [-13.31, 0.97, 20.11], [-10.88, 3.74, 20.12], [-12.39, 4.97, 20.54], [-11.81, 2.21, 20.54], [-10.21, 4.09, 21.9], [-14.02, 1.39, 21.84], [-11.99, 0.24, 23.56], [-12.32, 2.99, 23.8], [-10.82, 4.22, 23.66], [-13.48, 1.46, 23.62], [-9.87, 2.68, 24.46], [-14.38, 5.45, 24.44], [-2.45, 2.65, 50.72], [-0.0, 2.8, 50.41], [-2.89, 2.26, 48.39], [-2.44, 5.43, 48.09], [-1.61, 3.51, 45.38], [-1.16, 1.17, 45.08], [-4.07, 0.62, 43.02], [-1.61, 0.75, 42.72], [-2.32, 2.72, 40.13], [-14.38, 2.85, 39.83], [-2.78, 2.3, 37.77], [-2.33, 5.48, 37.48], [-1.61, 3.51, 34.89], [-1.16, 1.17, 34.58], [-4.07, 0.62, 32.53], [-1.61, 0.75, 32.22], [-2.47, 2.57, 29.31], [-14.48, 2.88, 29.35], [-2.8, 2.11, 26.94], [-2.18, 5.36, 26.77], [-5.35, 4.86, 50.72], [-2.91, 5.0, 50.41], [-5.79, 4.46, 48.39], [-5.35, 2.12, 48.09], [-4.51, 0.2, 45.38], [-4.06, 3.38, 45.08], [-6.97, 2.83, 43.02], [-4.51, 2.96, 42.72], [-5.23, 4.92, 40.13], [-2.77, 5.06, 39.83], [-5.68, 4.51, 37.77], [-5.23, 2.17, 37.48], [-4.51, 0.2, 34.89], [-4.06, 3.38, 34.58], [-6.97, 2.83, 32.53], [-4.51, 2.96, 32.22], [-5.38, 4.78, 29.32], [-2.9, 4.89, 29.01], [-5.93, 4.31, 26.94], [-5.35, 1.99, 26.45], [-11.15, 3.76, 50.72], [-8.71, 3.9, 50.41], [-11.6, 3.36, 48.39], [-11.15, 1.02, 48.09], [-10.32, 4.61, 45.38], [-9.87, 2.27, 45.08], [-12.78, 1.72, 43.02], [-10.32, 1.86, 42.72], [-11.03, 3.82, 40.13], [-8.57, 3.96, 39.83], [-11.48, 3.4, 37.77], [-11.04, 1.07, 37.48], [-10.32, 4.61, 34.89], [-9.87, 2.27, 34.58], [-12.78, 1.72, 32.53], [-10.32, 1.86, 32.22], [-11.0, 3.92, 29.59], [-8.56, 3.96, 29.3], [-11.45, 3.55, 27.26], [-11.05, 1.18, 26.9], [-8.25, 1.55, 50.72], [-5.81, 1.69, 50.41], [-8.69, 1.15, 48.39], [-8.25, 4.33, 48.09], [-7.41, 2.4, 45.38], [-6.97, 0.07, 45.08], [-9.87, 5.03, 43.02], [-7.42, 5.16, 42.72], [-8.13, 1.62, 40.13], [-5.67, 1.75, 39.83], [-8.58, 1.2, 37.77], [-8.13, 4.37, 37.48], [-7.41, 2.4, 34.89], [-6.97, 0.07, 34.58], [-9.87, 5.03, 32.53], [-7.42, 5.16, 32.22], [-8.12, 1.55, 29.53], [-5.76, 1.57, 29.28], [-8.62, 1.2, 27.15], [-8.37, 4.27, 26.88], [-14.06, 0.45, 50.72], [-11.61, 0.59, 50.41], [-14.5, 0.05, 48.39], [-14.05, 3.22, 48.09], [-13.22, 1.3, 45.38], [-12.77, 4.48, 45.08], [-1.17, 3.93, 43.02], [-13.22, 4.06, 42.72], [-13.93, 0.52, 40.13], [-11.48, 0.65, 39.83], [-14.39, 0.1, 37.77], [-13.94, 3.27, 37.48], [-13.22, 1.3, 34.89], [-12.77, 4.48, 34.58], [-1.17, 3.93, 32.53], [-13.22, 4.06, 32.22], [-13.93, 0.57, 29.66], [-11.48, 0.76, 29.29], [-14.35, 0.16, 27.37], [-13.9, 3.34, 27.04]], "relaxed_positions_A": [[-9.54, 5.14, 6.88], [-4.99, 2.39, 6.88], [-8.6, 3.65, 7.69], [-5.92, 0.89, 7.69], [-7.41, 2.12, 7.69], [-7.12, 4.88, 7.69], [-5.33, 0.99, 9.48], [-9.18, 3.74, 9.48], [-6.98, 2.86, 10.82], [-7.54, 0.11, 10.82], [-6.03, 1.34, 11.21], [-8.48, 4.09, 11.22], [-5.19, 5.05, 12.03], [-9.33, 2.29, 12.03], [-6.91, 1.22, 13.13], [-7.6, 3.98, 13.13], [-6.07, 4.94, 13.95], [-8.44, 2.19, 13.95], [-5.11, 3.41, 14.34], [-9.4, 0.66, 14.34], [-7.72, 2.55, 15.68], [-6.8, 5.3, 15.68], [-9.4, 4.44, 17.03], [-5.11, 1.68, 17.03], [-8.44, 2.91, 17.41], [-6.07, 0.15, 17.41], [-7.6, 1.12, 18.23], [-6.91, 3.88, 18.23], [-9.33, 2.8, 19.35], [-5.19, 0.04, 19.34], [-8.48, 1.02, 20.17], [-6.02, 3.78, 20.2], [-7.54, 4.99, 20.53], [-6.97, 2.24, 20.53], [-5.44, 4.12, 21.98], [-9.07, 1.34, 21.96], [-7.11, 0.18, 23.92], [-7.36, 2.94, 23.82], [-5.88, 4.25, 23.85], [-8.58, 1.47, 23.79], [-4.91, 2.67, 24.54], [-9.6, 5.4, 24.46], [-4.7, 5.14, 6.88], [-0.15, 2.39, 6.88], [-3.76, 3.65, 7.69], [-1.08, 0.89, 7.69], [-2.57, 2.12, 7.69], [-2.28, 4.88, 7.69], [-0.5, 0.99, 9.48], [-4.35, 3.74, 9.48], [-2.14, 2.86, 10.82], [-2.7, 0.11, 10.82], [-1.19, 1.34, 11.21], [-3.64, 4.09, 11.22], [-0.35, 5.05, 12.03], [-4.49, 2.29, 12.03], [-2.07, 1.22, 13.13], [-2.77, 3.98, 13.13], [-1.23, 4.94, 13.95], [-3.61, 2.19, 13.95], [-0.27, 3.41, 14.34], [-4.56, 0.66, 14.34], [-2.88, 2.55, 15.68], [-1.96, 5.3, 15.68], [-4.56, 4.44, 17.03], [-0.27, 1.68, 17.03], [-3.61, 2.91, 17.41], [-1.23, 0.15, 17.41], [-2.77, 1.12, 18.23], [-2.07, 3.88, 18.23], [-4.48, 2.82, 19.34], [-0.35, 0.06, 19.32], [-3.64, 1.01, 20.12], [-1.2, 3.76, 20.14], [-2.71, 4.99, 20.54], [-2.13, 2.23, 20.54], [-0.44, 4.15, 21.84], [-4.41, 1.39, 21.82], [-2.14, 0.43, 23.43], [-2.7, 3.21, 23.36], [-1.12, 4.27, 23.59], [-3.66, 1.54, 23.54], [-0.35, 2.66, 24.31], [-4.51, -0.01, 24.35], [-14.38, 5.14, 6.88], [-9.82, 2.39, 6.88], [-13.44, 3.65, 7.69], [-10.76, 0.89, 7.69], [-12.24, 2.12, 7.69], [-11.96, 4.88, 7.69], [-10.17, 0.99, 9.48], [-14.02, 3.74, 9.48], [-11.81, 2.86, 10.82], [-12.37, 0.11, 10.82], [-10.87, 1.34, 11.21], [-13.32, 4.09, 11.22], [-10.02, 5.05, 12.03], [-14.17, 2.29, 12.03], [-11.75, 1.22, 13.13], [-12.44, 3.98, 13.13], [-10.91, 4.94, 13.95], [-13.28, 2.19, 13.95], [-9.95, 3.41, 14.34], [-14.24, 0.66, 14.34], [-12.55, 2.55, 15.68], [-11.63, 5.3, 15.68], [-14.24, 4.44, 17.03], [-9.95, 1.68, 17.03], [-13.28, 2.91, 17.41], [-10.91, 0.15, 17.41], [-12.44, 1.12, 18.23], [-11.75, 3.88, 18.23], [-14.16, 2.81, 19.32], [-10.03, 0.06, 19.35], [-13.32, 1.01, 20.13], [-10.87, 3.77, 20.14], [-12.38, 4.99, 20.53], [-11.81, 2.23, 20.53], [-10.2, 4.08, 21.89], [-14.04, 1.39, 21.85], [-12.0, 0.23, 23.46], [-12.34, 2.99, 23.79], [-10.84, 4.22, 23.66], [-13.49, 1.46, 23.65], [-9.91, 2.65, 24.44], [-14.34, 5.43, 24.45], [-2.44, 2.62, 50.6], [0.0, 2.77, 50.28], [-2.88, 2.23, 48.27], [-2.44, 5.4, 47.96], [-1.6, 3.48, 45.26], [-1.15, 1.14, 44.96], [-4.06, 0.59, 42.9], [-1.61, 0.72, 42.6], [-2.32, 2.69, 40.01], [-14.37, 2.82, 39.71], [-2.77, 2.27, 37.65], [-2.32, 5.45, 37.35], [-1.6, 3.48, 34.76], [-1.15, 1.14, 34.46], [-4.06, 0.59, 32.4], [-1.61, 0.72, 32.1], [-2.46, 2.5, 29.25], [-14.51, 2.87, 29.29], [-2.89, 2.01, 26.85], [-2.17, 5.27, 26.73], [-5.34, 4.83, 50.6], [-2.9, 4.97, 50.28], [-5.79, 4.43, 48.27], [-5.34, 2.09, 47.96], [-4.5, 0.17, 45.26], [-4.06, 3.35, 44.96], [-6.97, 2.8, 42.9], [-4.51, 2.93, 42.6], [-5.22, 4.9, 40.01], [-2.76, 5.03, 39.71], [-5.67, 4.48, 37.65], [-5.23, 2.14, 37.35], [-4.5, 0.17, 34.76], [-4.06, 3.35, 34.46], [-6.97, 2.8, 32.4], [-4.51, 2.93, 32.1], [-5.4, 4.71, 29.23], [-2.95, 4.8, 28.94], [-5.98, 4.24, 26.84], [-5.43, 1.85, 26.63], [-11.15, 3.73, 50.6], [-8.71, 3.87, 50.28], [-11.59, 3.33, 48.27], [-11.15, 0.99, 47.96], [-10.31, 4.58, 45.26], [-9.86, 2.24, 44.96], [-12.77, 1.69, 42.9], [-10.31, 1.83, 42.6], [-11.03, 3.79, 40.01], [-8.57, 3.93, 39.71], [-11.48, 3.37, 37.65], [-11.03, 1.04, 37.35], [-10.31, 4.58, 34.76], [-9.86, 2.24, 34.46], [-12.77, 1.69, 32.4], [-10.31, 1.83, 32.1], [-11.01, 3.96, 29.56], [-8.57, 3.97, 29.26], [-11.46, 3.59, 27.2], [-11.09, 1.23, 26.83], [-8.25, 1.52, 50.6], [-5.8, 1.66, 50.28], [-8.69, 1.12, 48.27], [-8.24, 4.3, 47.96], [-7.41, 2.37, 45.26], [-6.96, 0.04, 44.96], [-9.87, 5.0, 42.9], [-7.41, 5.13, 42.6], [-8.12, 1.59, 40.01], [-5.67, 1.72, 39.71], [-8.58, 1.17, 37.65], [-8.13, 4.34, 37.35], [-7.41, 2.37, 34.76], [-6.96, 0.04, 34.46], [-9.87, 5.0, 32.4], [-7.41, 5.13, 32.1], [-8.17, 1.57, 29.43], [-5.75, 1.55, 29.16], [-8.65, 1.21, 27.03], [-8.44, 4.24, 26.85], [-14.05, 0.42, 50.6], [-11.61, 0.56, 50.28], [-14.49, 0.02, 48.27], [-14.05, 3.19, 47.96], [-13.21, 1.27, 45.26], [-12.77, 4.45, 44.96], [-1.16, 3.9, 42.9], [-13.22, 4.03, 42.6], [-13.93, 0.49, 40.01], [-11.47, 0.62, 39.71], [-14.38, 0.07, 37.65], [-13.93, 3.24, 37.35], [-13.21, 1.27, 34.76], [-12.77, 4.45, 34.46], [-1.16, 3.9, 32.4], [-13.22, 4.03, 32.1], [-13.91, 0.59, 29.66], [-11.47, 0.8, 29.21], [-14.38, 0.14, 27.36], [-13.89, 3.34, 27.01]], "largest_force_eV_per_A": 0.043}, "run_times": ["structure search with the learned potential PET-MAD and D3 (226 atoms): 663 s on 16 vCPUs (AMD EPYC).", "r²SCAN+rVV10 potentials and edges of a bulk crystal in our DFT code, 2 runs (8 to 14 atoms): 6 to 9 s each on 16 vCPUs (Intel Xeon).", "HSE06 band edges of a bulk crystal in our DFT code, 2 runs (8 to 14 atoms): 6 to 10 s each on 16 vCPUs (AMD EPYC).", "r²SCAN+rVV10 relaxation of a slab in our DFT code, 3 runs (100 to 226 atoms): 150 to 1,742 s each on 16 vCPUs (Intel Xeon).", "r²SCAN+rVV10 single point of a slab in our DFT code, 3 runs (100 to 226 atoms): 89 to 353 s each on 16 vCPUs (Intel Xeon)."]}